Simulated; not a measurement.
{"formula": "Re3Te4Br", "space_group": "P-1", "property": "Bader charges", "method": {"name": "r²SCAN+rVV10, with Bader's analysis of the density", "program": "our DFT code", "known_error": "In our tests on over 100 crystals, our DFT code's and VASP's mean charges of an element differed by 0.01 e in the median, and by about 0.3 e at most, in perchlorates, where our DFT code's match a calculation with all the electrons."}, "notes": ["Sites are numbered by element in the order of the structure's list, and are given only where an element's atoms differ by 0.05 e or more.", "A Bader charge is not an oxidation state: in a salt it's usually smaller, and in an alloy it also counts how the atoms share the space.", "Our own script averages the atoms' charges, and gives any maximum of the density on a bond between two like atoms of a non-metal or metalloid to those atoms.", "The values leave out spin–orbit coupling.", "The remaining notes are on the crystal's structure and ground state.", "Without spin–orbit coupling, a narrow gap in r²SCAN+rVV10 of a compound of Sb, Te, Hg or Tl can be too wide as well as too narrow.", "With spin–orbit coupling a gap in r²SCAN+rVV10 is usually too narrow, so it needn't be nearer the real one than the gap without."], "values": {"mean_charges_e": {"Re": 0.37, "Te": -0.15, "Br": -0.53}, "charges_of_unlike_sites_e": {"Re1": 0.32, "Re2": 0.5, "Re3": 0.31, "Te1": -0.13, "Te2": -0.12, "Te3": -0.2, "Te4": -0.15}, "mean_basin_volumes_Å3": {"Re": 15.7, "Te": 32.6, "Br": 34.3}}, "structure": {"cell": {"a": 7.015, "b": 7.045, "c": 9.316, "alpha": 77.57, "beta": 70.42, "gamma": 85.89}, "sites": [["Re", "2i", 0.1064, 0.2566, 0.4653], ["Re", "2i", 0.1536, 0.6218, 0.2935], ["Re", "2i", 0.212, 0.538, 0.5702], ["Te", "2i", 0.0535, 0.3324, 0.1832], ["Te", "2i", 0.1714, 0.1729, 0.7424], ["Te", "2i", 0.2824, 0.9028, 0.3976], ["Te", "2i", 0.4827, 0.4072, 0.3124], ["Br", "2i", 0.3566, 0.7872, 0.0169]], "relaxed_in": "r²SCAN+rVV10", "starting_structure": "a guess, made by putting other elements into another crystal's structure, and relaxing or resizing it with learned potentials"}, "ground_state": {"method": "r²SCAN+rVV10", "program": "our DFT code", "energy_above_hull_meV_per_atom": 0, "magnetic_order": "none"}, "run_times": {"this_property": ["Our DFT code, r²SCAN+rVV10 single point with Bader charges (16 atoms, 112 k-points): 33 s on 16 vCPUs (Intel Xeon)."]}}